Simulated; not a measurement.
{"subject": "Diffusion of F as an interstitial along the (101) twin boundary of TiSi2 (C54)", "series": ["Interstitials diffusing along the (101) twin boundary of TiSi2 (C54), in which the moving element changes", "Diffusion of F as an interstitial along grain boundaries of TiSi2 (C54), in which the boundary changes"], "method": "Plane-wave PAW r²SCAN, at a cutoff of 570 eV, with no spin–orbit coupling, zero-point energy, tunnelling or entropy. The periodic cell has 168 sites and one defect, 9.6 Å from its images. Its size is fixed, as are the atoms at its second boundary, 14.5 Å away. The perfect crystal's cell has 96 sites, and meshes that are about as dense. A learned potential proposed the defect's forms and the hops between them, some of several atoms at once, within about 4.5 Å of the boundary. An optimiser of ours then relaxed on r²SCAN's forces the forms that might be lowest, and the forms and saddles of the lowest routes, aiming at 0.03 eV/Å, on 6 k-points and with a Gaussian smearing of 0.25 eV. Those runs had no spin. Hops in which atoms pass from site to site in a ring round the cell, or that take an antisite about half its width from the rest of the defect, were left out. Each relaxed hop was traced from end to end, in steps that move no atom by more than about 1 Å, so a short one may have no points but its ends and its top. No frequencies were calculated. Each energy is a single point on 24 k-points, with a search for lower electronic states, extrapolated from a smearing of 0.15 eV. There the program solves a few k-points and interpolates to the rest, and the search's trials take a coarser mesh. The other methods are such single points on r²SCAN's deciding structures, on 24 k-points, scaled to their own volume of TiSi2: PBEsol (510 eV, lengths × 0.996) and RPBE (510 eV, lengths × 1.0114). Lengths, charges and moments are r²SCAN's. A route is a chain of hops that carries F on without end, at least partly along the named direction, and its migration barrier is its highest point over that defect's lowest form. Each migration barrier counts from the lowest state in its own cell, so where the boundary binds the mover it can have a higher one than the crystal and still carry more.", "known_errors": "In random cases without a gap, a second search, twice as hard and on another potential, changed the easiest direction's value by 0.03 eV on average (2% of the mean value), and by over 0.1 eV in 4 of 32, and the other direction's by 0.02 eV on average (1% of the mean value), and by over 0.1 eV in 3 of 32. In tests, mostly of metals' grain boundaries, a new search in a cell of about twice the area changed the easiest direction's value by 0.15 eV on average (8% of the mean value), and by over 0.1 eV in 7 of 12, and the other direction's by 0.13 eV on average (6% of the mean value), and by over 0.1 eV in 3 of 11. One ordered boundary or interface at 0 K isn't a real one, which is more disordered and has many routes.", "lab_check": "Too few measurements could be compared to pass or fail our migration barriers in conducting compounds. The mean error of r²SCAN was 1.56 eV for 3 loosely measured activation energies of guests in films of TiN (205% of their size, with all of ours too high). Such measurements disagree widely, and a film may have open gaps between its grains.", "clean_boundary": {"method": "r²SCAN", "crystal": "C54", "disorientation_deg": 58.59, "energy_J_m2": 0.306, "excess_volume_A": -0.12, "work_of_separation_J_m2": 3.55, "roomiest_hole_radius_A": 1.76, "roomiest_hole_radius_in_the_bulk_A": 1.74, "repeat_in_coincidence_cells": 1, "found_by": "A search of 928 trials on interatomic potentials, ranked by the learned PET-MAD, varied the grains' slide, the boundary's number of atoms and its repeat, at the crystal's composition. r²SCAN relaxed the lowest candidates, and this is the lowest of those that ended soundly, or the simplest that ties with it."}, "in_the_perfect_crystal": [{"defect": "F as an interstitial", "searched": {"PET-MAD": {"starts": 33, "forms": 4, "paths": 138}, "r²SCAN": {"forms": 4, "paths": 5, "further_tops_looked_at": 2}}, "forms": [{"form": "A", "F": {"neighbours_A": {"Si": [1.73], "Ti": [1.97, 2.13]}, "next_atom_beyond_those_A": 2.63, "Voronoi_volume_A3": 11.0, "Bader_charge_e": -0.95}, "atoms_between_sites": ["F", "Si"], "host_atoms_well_off_their_sites": 1, "over_the_lowest_form_eV": {"r²SCAN": 0.0}}, {"form": "B", "F": {"neighbours_A": {"Si": [1.77, 2.11], "Ti": [2.27, 2.31]}, "next_atom_beyond_those_A": 2.72, "Voronoi_volume_A3": 11.3, "Bader_charge_e": -0.99}, "atoms_between_sites": ["F", "Si"], "host_atoms_well_off_their_sites": 1, "over_the_lowest_form_eV": {"r²SCAN": 0.03}}, {"form": "C", "F": {"neighbours_A": {"Si": [1.73], "Ti": [1.98, 2.05]}, "next_atom_beyond_those_A": 2.48, "Voronoi_volume_A3": 10.6, "Bader_charge_e": -0.96}, "over_the_lowest_form_eV": {"r²SCAN": 0.15}}], "main_hops": [{"hop": 1, "between_forms": ["B", "A"], "atoms_that_move_A": [["F", 1.55]], "F_at_the_top": {"neighbours_A": {"Si": [1.72], "Ti": [2.0]}, "next_atom_beyond_those_A": 2.35, "Voronoi_volume_A3": 11.7, "Bader_charge_e": -0.96}, "top_over_its_two_ends_eV": {"r²SCAN": [0.2, 0.23]}, "top_over_the_lowest_form_eV": {"r²SCAN": 0.23}}, {"hop": 2, "between_forms": ["C", "C"], "atoms_that_move_A": [["F", 0.88]], "F_at_the_top": {"neighbours_A": {"Si": [1.73], "Ti": [1.95]}, "next_atom_beyond_those_A": 2.38, "Voronoi_volume_A3": 10.6, "Bader_charge_e": -0.95}, "top_over_its_two_ends_eV": {"r²SCAN": [0.08, 0.08]}, "top_over_the_lowest_form_eV": {"r²SCAN": 0.23}}, {"hop": 3, "between_forms": ["A", "C"], "atoms_that_move_A": [["F", 1.51]], "F_at_the_top": {"neighbours_A": {"Ti": [1.95, 2.05], "Si": [2.04, 2.13]}, "next_atom_beyond_those_A": 2.66, "Voronoi_volume_A3": 11.2, "Bader_charge_e": -0.91}, "top_over_its_two_ends_eV": {"r²SCAN": [0.35, 0.19]}, "top_over_the_lowest_form_eV": {"r²SCAN": 0.35}}], "lowest_route_in_any_direction": {"hops_in_a_repeat": 10, "repeat_A": 8.34, "highest_hop": 3, "migration_barrier_eV": {"r²SCAN": 0.35, "PBEsol": 0.29, "RPBE": 0.27}}}], "at_the_boundary": [{"defect": "F as an interstitial", "searched": {"PET-MAD": {"starts": 104, "forms": 26, "paths": 618}, "r²SCAN": {"forms": 12, "paths": 13, "further_tops_looked_at": 24}}, "forms": [{"form": "A", "F": {"height_A": 0.0, "neighbours_A": {"Si": [1.69]}, "next_atom_beyond_those_A": 2.2, "Voronoi_volume_A3": 11.3, "Bader_charge_e": -0.98}, "over_the_lowest_form_eV": {"r²SCAN": 0.0}}, {"form": "B", "F": {"height_A": 3.45, "neighbours_A": {"Si": [1.74], "Ti": [2.01, 2.13]}, "next_atom_beyond_those_A": 2.57, "Voronoi_volume_A3": 11.0, "Bader_charge_e": -0.96}, "over_the_lowest_form_eV": {"r²SCAN": 0.21}}, {"form": "C", "F": {"height_A": 3.61, "neighbours_A": {"Si": [1.73], "Ti": [2.05, 2.08]}, "next_atom_beyond_those_A": 2.51, "Voronoi_volume_A3": 11.0, "Bader_charge_e": -0.97}, "over_the_lowest_form_eV": {"r²SCAN": 0.39}}, {"form": "D", "F": {"height_A": 2.26, "neighbours_A": {"Si": [1.73, 2.34], "Ti": [2.0, 2.04]}, "next_atom_beyond_those_A": 2.77, "Voronoi_volume_A3": 10.6, "Bader_charge_e": -0.97}, "over_the_lowest_form_eV": {"r²SCAN": 0.56}}, {"form": "E", "F": {"height_A": 3.24, "neighbours_A": {"Si": [1.77, 2.02], "Ti": [2.09]}, "next_atom_beyond_those_A": 2.51, "Voronoi_volume_A3": 11.3, "Bader_charge_e": -1.0}, "atoms_between_sites": ["F", "Si"], "over_the_lowest_form_eV": {"r²SCAN": 0.57}}, {"form": "F", "F": {"height_A": 4.07, "neighbours_A": {"Si": [1.72], "Ti": [2.01, 2.04]}, "next_atom_beyond_those_A": 2.54, "Voronoi_volume_A3": 10.7, "Bader_charge_e": -0.96}, "over_the_lowest_form_eV": {"r²SCAN": 0.6}}, {"form": "G", "F": {"height_A": 2.64, "neighbours_A": {"Si": [1.71], "Ti": [1.97, 2.13]}, "next_atom_beyond_those_A": 2.56, "Voronoi_volume_A3": 10.8, "Bader_charge_e": -0.96}, "over_the_lowest_form_eV": {"r²SCAN": 0.62}}, {"form": "H", "F": {"height_A": 3.05, "neighbours_A": {"Si": [1.71], "Ti": [1.96, 2.1]}, "next_atom_beyond_those_A": 2.58, "Voronoi_volume_A3": 10.7, "Bader_charge_e": -0.96}, "atoms_between_sites": ["F", "Si"], "host_atoms_well_off_their_sites": 1, "over_the_lowest_form_eV": {"r²SCAN": 0.7}}], "main_hops": [{"hop": 1, "between_forms": ["B", "C"], "atoms_that_move_A": [["F", 1.24]], "F_at_the_top": {"height_A": 3.58, "neighbours_A": {"Si": [1.97, 2.15], "Ti": [2.01, 2.12]}, "next_atom_beyond_those_A": 2.63, "Voronoi_volume_A3": 11.0, "Bader_charge_e": -0.94}, "top_over_its_two_ends_eV": {"r²SCAN": [0.3, 0.12]}, "top_over_the_lowest_form_eV": {"r²SCAN": 0.51}}, {"hop": 2, "between_forms": ["B", "E"], "atoms_that_move_A": [["F", 1.1]], "F_at_the_top": {"height_A": 3.34, "neighbours_A": {"Si": [1.72], "Ti": [2.03]}, "next_atom_beyond_those_A": 2.24, "Voronoi_volume_A3": 11.5, "Bader_charge_e": -0.97}, "top_over_its_two_ends_eV": {"r²SCAN": [0.37, 0.01]}, "top_over_the_lowest_form_eV": {"r²SCAN": 0.59}}, {"hop": 3, "between_forms": ["G", "E"], "atoms_that_move_A": [["F", 2.1]], "F_at_the_top": {"height_A": 2.77, "neighbours_A": {"Si": [1.68], "Ti": [1.96]}, "next_atom_beyond_those_A": 2.4, "Voronoi_volume_A3": 11.5, "Bader_charge_e": -0.97}, "top_over_its_two_ends_eV": {"r²SCAN": [0.22, 0.27]}, "top_over_the_lowest_form_eV": {"r²SCAN": 0.85}}, {"hop": 4, "between_forms": ["G", "C"], "atoms_that_move_A": [["F", 1.56]], "F_at_the_top": {"height_A": 3.19, "neighbours_A": {"Si": [1.96, 2.08], "Ti": [1.97, 2.09]}, "next_atom_beyond_those_A": 2.72, "Voronoi_volume_A3": 10.9, "Bader_charge_e": -0.94}, "top_over_its_two_ends_eV": {"r²SCAN": [0.25, 0.48]}, "top_over_the_lowest_form_eV": {"r²SCAN": 0.87}}, {"hop": 5, "between_forms": ["D", "E"], "atoms_that_move_A": [["F", 2.14], ["Si", 0.86]], "F_at_the_top": {"height_A": 2.2, "neighbours_A": {"Si": [1.71], "Ti": [1.96]}, "next_atom_beyond_those_A": 2.34, "Voronoi_volume_A3": 10.4, "Bader_charge_e": -0.97}, "top_over_its_two_ends_eV": {"r²SCAN": [0.33, 0.32]}, "top_over_the_lowest_form_eV": {"r²SCAN": 0.89}}, {"hop": 6, "between_forms": ["F", "H"], "atoms_that_move_A": [["F", 1.51]], "F_at_the_top": {"height_A": 3.42, "neighbours_A": {"Ti": [1.96, 2.09], "Si": [2.02, 2.04]}, "next_atom_beyond_those_A": 2.6, "Voronoi_volume_A3": 10.5, "Bader_charge_e": -0.95}, "top_over_its_two_ends_eV": {"r²SCAN": [0.4, 0.29]}, "top_over_the_lowest_form_eV": {"r²SCAN": 1.0}}, {"hop": 7, "between_forms": ["E", "F"], "atoms_that_move_A": [["F", 1.7], ["Si", 1.19]], "F_at_the_top": {"height_A": 3.34, "neighbours_A": {"Si": [1.72], "Ti": [1.97]}, "next_atom_beyond_those_A": 2.28, "Voronoi_volume_A3": 11.1, "Bader_charge_e": -0.98}, "top_over_its_two_ends_eV": {"r²SCAN": [0.45, 0.43]}, "top_over_the_lowest_form_eV": {"r²SCAN": 1.03}}, {"hop": 8, "between_forms": ["F", "H"], "atoms_that_move_A": [["F", 2.11]], "F_at_the_top": {"height_A": 3.55, "neighbours_A": {"Ti": [1.96, 2.05], "Si": [1.99, 2.04]}, "next_atom_beyond_those_A": 2.65, "Voronoi_volume_A3": 10.8, "Bader_charge_e": -0.94}, "top_over_its_two_ends_eV": {"r²SCAN": [0.43, 0.33]}, "top_over_the_lowest_form_eV": {"r²SCAN": 1.03}}], "lowest_route_along_[010]": {"hops_in_a_repeat": 8, "repeat_A": {"[010]": 8.23, "[-101]": 0.0}, "highest_hop": 8, "migration_barrier_eV": {"r²SCAN": 1.03, "PBEsol": 0.88, "RPBE": 0.86}}, "lowest_route_along_[-101]": {"hops_in_a_repeat": 4, "repeat_A": {"[010]": 0.0, "[-101]": 4.89}, "highest_hop": 4, "migration_barrier_eV": {"r²SCAN": 0.87, "PBEsol": 0.76, "RPBE": 0.7}}}], "result": {"in the perfect crystal": {"migration_barrier_eV": {"r²SCAN": 0.35, "PBEsol": 0.29, "RPBE": 0.27}}, "along [010]": {"migration_barrier_eV": {"r²SCAN": 1.03, "PBEsol": 0.88, "RPBE": 0.86}}, "along [-101]": {"migration_barrier_eV": {"r²SCAN": 0.87, "PBEsol": 0.76, "RPBE": 0.7}}, "segregation_energy_eV_negative_if_bound": {"r²SCAN": -0.33, "PBEsol": -0.25, "RPBE": -0.29}, "easiest_top_over_the_lowest_state_in_the_perfect_crystal_eV": {"r²SCAN": 0.54, "PBEsol": 0.5, "RPBE": 0.41}, "easiest_direction_less_the_perfect_crystal_eV": {"r²SCAN": 0.53, "PBEsol": 0.47, "RPBE": 0.43}, "agreement": "The methods agree on the sign. In r²SCAN, PBEsol and RPBE the migration barrier is higher along the boundary. They span 0.10 eV, or 19% of the largest.", "with_the_segregation_energy_counted": {"about": "That difference plus the segregation energy is the change in the activation energy of the flux that this defect carries, while it's dilute and in equilibrium with the perfect crystal. A strongly bound one soon fills its sites, and then gains less. Another defect may carry more.", "easiest_direction_less_the_perfect_crystal_eV": {"r²SCAN": 0.2, "PBEsol": 0.22, "RPBE": 0.14}, "agreement": "The methods agree on the sign. In r²SCAN, PBEsol and RPBE that flux has a higher activation energy along the boundary. They span 0.08 eV, or 36% of the largest."}, "log10_rates": {"about": "The common logarithm of (kT/h) exp(−E/kT), per second, with that migration barrier as E. The prefactor is assumed, and entropies and correlation are left out, so it may be off by a few powers of ten. It's for a defect that is already there.", "at_100_C": {"easiest direction": {"r²SCAN": 1.1, "PBEsol": 2.6, "RPBE": 3.4, "spread": 2.3}, "perfect crystal": {"r²SCAN": 8.2, "PBEsol": 9.0, "RPBE": 9.2, "spread": 1.0}}, "at_400_C": {"easiest direction": {"r²SCAN": 6.6, "PBEsol": 7.5, "RPBE": 7.9, "spread": 1.3}, "perfect crystal": {"r²SCAN": 10.5, "PBEsol": 11.0, "RPBE": 11.1, "spread": 0.6}}}}, "structures": {"of": "F as an interstitial, at the boundary, relaxed in r²SCAN", "cell_A": [[8.228, 4.885, 0.0], [-8.228, 4.885, 0.0], [0.0, 0.0, 28.9399]], "boundary_at_z_A": 14.47, "symbols": "Si Si Si Si Ti Ti Ti Ti Ti Ti Si Si Si Si Ti Ti Ti Ti Ti Ti Si Si Si Si Si Si Si Si Ti Ti Ti Ti Si Si Si Si Si Si Si Si Ti Ti Ti Ti Si Si Si Si Si Si Si Si Ti Ti Si Si Si Si Ti Ti Ti Ti Si Si Si Si Si Si Si Si Ti Ti Ti Ti Si Si Si Si Si Si Si Si Ti Ti Ti Ti Si Si Si Si Si Si Si Si Si Si Si Si Si Si Si Si Ti Ti Ti Ti Si Si Si Si Si Si Si Si Ti Ti Ti Ti Si Si Si Si Si Si Si Si Ti Ti Si Si Si Si Ti Ti Ti Ti Si Si Si Si Si Si Si Si Ti Ti Ti Ti Si Si Si Si Si Si Si Si Ti Ti Ti Ti Si Si Si Si Si Si Si Si F", "lowest_form_A": [[2.46, 2.66, 0.0], [7.82, 2.87, 0.0], [4.52, 0.43, 0.0], [1.66, 0.22, 0.0], [5.16, 2.87, 0.0], [7.18, 0.42, 0.0], [1.04, 1.7, 1.98], [3.08, 4.14, 1.98], [1.04, 1.7, 26.96], [3.08, 4.14, 26.96], [2.46, 7.55, 0.0], [7.82, 7.75, 0.0], [4.52, 5.31, 0.0], [1.66, 5.1, 0.0], [5.16, 7.75, 0.0], [7.18, 5.31, 0.0], [1.04, 6.58, 1.98], [3.08, 9.02, 1.98], [1.04, 6.58, 26.96], [3.08, 9.02, 26.96], [0.29, 4.14, 2.03], [3.82, 1.69, 2.03], [5.88, 4.15, 2.06], [6.47, 1.7, 2.06], [1.76, 2.96, 4.08], [2.35, 0.51, 4.08], [4.42, 2.98, 4.11], [7.92, 0.54, 4.11], [5.14, 0.54, 4.11], [7.2, 2.98, 4.12], [3.09, 1.8, 6.15], [1.02, 4.25, 6.16], [0.31, 1.81, 6.18], [3.8, 4.25, 6.18], [6.47, 4.26, 6.18], [5.87, 1.82, 6.18], [2.36, 3.08, 8.23], [1.76, 0.64, 8.23], [7.92, 3.09, 8.23], [4.43, 0.64, 8.23], [5.14, 3.09, 8.25], [7.21, 0.65, 8.25], [3.08, 4.36, 10.32], [1.03, 1.92, 10.3], [0.31, 4.37, 10.32], [3.8, 1.92, 10.29], [6.49, 1.94, 10.32], [5.86, 4.38, 10.34], [2.35, 0.77, 12.34], [1.75, 3.21, 12.37], [7.91, 0.78, 12.42], [4.39, 3.18, 12.38], [7.18, 3.22, 12.43], [5.15, 0.7, 12.31], [5.33, 1.71, 14.47], [0.39, 2.08, 14.47], [3.71, 4.44, 14.47], [6.88, 5.23, 14.47], [2.94, 2.01, 14.47], [1.04, 4.47, 14.47], [7.18, 3.22, 16.51], [5.14, 0.7, 16.63], [7.91, 0.78, 16.52], [4.39, 3.18, 16.56], [2.35, 0.77, 16.6], [1.75, 3.21, 16.57], [6.49, 1.94, 18.62], [5.86, 4.38, 18.6], [3.8, 1.92, 18.65], [0.31, 4.37, 18.62], [3.08, 4.36, 18.62], [1.03, 1.92, 18.64], [5.14, 3.09, 20.69], [7.21, 0.65, 20.69], [7.92, 3.09, 20.71], [4.43, 0.64, 20.71], [1.76, 0.64, 20.71], [2.36, 3.08, 20.71], [5.87, 1.82, 22.76], [6.47, 4.26, 22.76], [3.8, 4.25, 22.76], [0.31, 1.81, 22.76], [1.02, 4.25, 22.78], [3.09, 1.8, 22.79], [5.14, 0.54, 24.83], [7.2, 2.98, 24.82], [7.92, 0.54, 24.83], [4.42, 2.98, 24.82], [1.76, 2.96, 24.86], [2.35, 0.51, 24.86], [5.87, 4.15, 26.88], [6.47, 1.7, 26.88], [0.29, 4.14, 26.91], [3.82, 1.69, 26.91], [0.29, 9.02, 2.03], [3.82, 6.58, 2.03], [5.88, 9.03, 2.06], [6.47, 6.59, 2.06], [1.76, 7.84, 4.08], [2.35, 5.4, 4.08], [4.42, 7.87, 4.12], [7.92, 5.43, 4.12], [5.14, 5.42, 4.11], [7.2, 7.87, 4.11], [3.09, 6.69, 6.16], [1.02, 9.13, 6.15], [0.32, 6.69, 6.17], [3.8, 9.13, 6.17], [6.47, 9.15, 6.18], [5.87, 6.7, 6.18], [2.36, 7.96, 8.23], [1.75, 5.52, 8.24], [7.92, 7.97, 8.24], [4.42, 5.53, 8.24], [5.14, 7.96, 8.25], [7.2, 5.53, 8.26], [3.08, 9.24, 10.3], [1.03, 6.8, 10.32], [0.32, 9.23, 10.28], [3.8, 6.79, 10.3], [6.46, 6.81, 10.32], [5.89, 9.25, 10.28], [2.35, 5.64, 12.4], [1.77, 8.08, 12.38], [7.97, 5.64, 12.3], [4.39, 8.07, 12.35], [7.16, 8.08, 12.43], [5.16, 5.64, 12.48], [5.62, 7.29, 14.47], [0.54, 6.94, 14.47], [3.77, 9.39, 14.47], [6.58, 9.54, 14.47], [3.1, 6.92, 14.47], [1.1, 9.39, 14.47], [7.16, 8.08, 16.51], [5.16, 5.64, 16.45], [7.97, 5.64, 16.64], [4.39, 8.07, 16.59], [2.35, 5.64, 16.54], [1.76, 8.09, 16.56], [6.46, 6.81, 18.61], [5.89, 9.25, 18.66], [3.8, 6.79, 18.64], [0.32, 9.23, 18.66], [3.08, 9.24, 18.64], [1.03, 6.8, 18.62], [5.14, 7.96, 20.69], [7.2, 5.53, 20.68], [7.92, 7.97, 20.7], [4.42, 5.52, 20.7], [1.75, 5.52, 20.7], [2.36, 7.96, 20.71], [5.87, 6.7, 22.76], [6.47, 9.15, 22.76], [3.8, 9.13, 22.77], [0.32, 6.69, 22.77], [1.02, 9.13, 22.79], [3.09, 6.69, 22.78], [5.14, 5.42, 24.83], [7.2, 7.86, 24.83], [7.92, 5.43, 24.82], [4.42, 7.87, 24.82], [1.76, 7.84, 24.86], [2.35, 5.4, 24.86], [5.87, 9.03, 26.88], [6.47, 6.59, 26.88], [0.29, 9.02, 26.91], [3.82, 6.58, 26.91], [6.4, 3.02, 14.47]], "top_of_the_easiest_route_A": [[2.46, 2.66, 0.0], [7.82, 2.87, 0.0], [4.52, 0.43, 0.0], [1.66, 0.22, 0.0], [5.16, 2.87, 0.0], [7.18, 0.42, 0.0], [1.04, 1.7, 1.98], [3.08, 4.14, 1.98], [1.04, 1.7, 26.96], [3.08, 4.14, 26.96], [2.46, 7.55, 0.0], [7.82, 7.75, 0.0], [4.52, 5.31, 0.0], [1.66, 5.1, 0.0], [5.16, 7.75, 0.0], [7.18, 5.31, 0.0], [1.04, 6.58, 1.98], [3.08, 9.02, 1.98], [1.04, 6.58, 26.96], [3.08, 9.02, 26.96], [0.29, 4.14, 2.03], [3.82, 1.69, 2.03], [5.88, 4.15, 2.06], [6.47, 1.71, 2.06], [1.77, 2.95, 4.08], [2.36, 0.51, 4.09], [4.43, 2.98, 4.12], [7.93, 0.54, 4.12], [5.15, 0.54, 4.12], [7.2, 2.98, 4.12], [3.1, 1.8, 6.16], [1.03, 4.24, 6.15], [0.32, 1.8, 6.18], [3.81, 4.25, 6.17], [6.48, 4.27, 6.18], [5.88, 1.82, 6.19], [2.36, 3.09, 8.24], [1.74, 0.65, 8.24], [7.93, 3.07, 8.29], [4.41, 0.63, 8.24], [5.14, 3.1, 8.26], [7.18, 0.64, 8.27], [3.06, 4.4, 10.33], [1.02, 1.91, 10.33], [0.33, 4.31, 10.26], [3.62, 1.93, 10.33], [6.0, 1.89, 10.31], [5.95, 4.38, 10.35], [2.32, 0.76, 12.41], [1.71, 3.2, 12.42], [7.64, 0.68, 12.85], [4.35, 3.22, 12.45], [7.06, 3.29, 12.56], [5.07, 0.75, 12.5], [5.72, 2.21, 14.53], [0.36, 2.03, 14.49], [3.69, 4.47, 14.5], [6.52, 4.71, 14.55], [3.04, 2.03, 14.49], [1.0, 4.47, 14.51], [7.17, 3.19, 16.49], [5.11, 0.76, 16.51], [7.91, 0.74, 16.56], [4.38, 3.2, 16.54], [2.33, 0.76, 16.57], [1.74, 3.19, 16.57], [6.45, 1.93, 18.6], [5.86, 4.37, 18.61], [3.79, 1.91, 18.63], [0.29, 4.36, 18.64], [3.07, 4.36, 18.63], [1.0, 1.91, 18.63], [5.12, 3.09, 20.68], [7.19, 0.65, 20.68], [7.9, 3.09, 20.7], [4.41, 0.64, 20.7], [1.74, 0.63, 20.7], [2.35, 3.08, 20.7], [5.86, 1.82, 22.76], [6.46, 4.26, 22.76], [3.79, 4.25, 22.76], [0.3, 1.8, 22.76], [1.01, 4.24, 22.78], [3.08, 1.8, 22.78], [5.14, 0.54, 24.82], [7.2, 2.98, 24.82], [7.92, 0.54, 24.82], [4.42, 2.98, 24.82], [1.76, 2.96, 24.86], [2.35, 0.51, 24.86], [5.87, 4.15, 26.88], [6.47, 1.7, 26.88], [0.29, 4.14, 26.91], [3.82, 1.69, 26.91], [0.29, 9.02, 2.03], [3.82, 6.58, 2.03], [5.88, 9.03, 2.06], [6.47, 6.59, 2.06], [1.77, 7.84, 4.09], [2.35, 5.4, 4.08], [4.43, 7.87, 4.11], [7.93, 5.42, 4.12], [5.15, 5.42, 4.12], [7.21, 7.87, 4.12], [3.11, 6.69, 6.14], [1.03, 9.13, 6.17], [0.31, 6.69, 6.19], [3.82, 9.13, 6.16], [6.49, 9.15, 6.19], [5.88, 6.71, 6.19], [2.42, 8.0, 8.2], [1.78, 5.52, 8.19], [7.92, 7.96, 8.24], [4.45, 5.54, 8.24], [5.17, 7.98, 8.28], [7.21, 5.52, 8.26], [3.08, 9.23, 10.33], [1.28, 6.82, 10.24], [0.33, 9.28, 10.31], [3.93, 6.8, 10.33], [6.5, 6.81, 10.34], [5.95, 9.25, 10.39], [2.36, 5.64, 12.43], [1.83, 8.1, 12.44], [7.94, 5.65, 12.43], [4.39, 8.07, 12.46], [7.17, 8.08, 12.46], [5.17, 5.63, 12.47], [5.75, 7.07, 14.5], [0.42, 6.94, 14.52], [3.69, 9.36, 14.51], [6.44, 9.42, 14.61], [3.06, 6.91, 14.51], [1.02, 9.37, 14.48], [7.18, 8.06, 16.55], [5.13, 5.65, 16.52], [7.92, 5.63, 16.55], [4.38, 8.08, 16.56], [2.33, 5.64, 16.57], [1.75, 8.09, 16.57], [6.44, 6.82, 18.62], [5.86, 9.26, 18.61], [3.78, 6.8, 18.64], [0.29, 9.23, 18.63], [3.06, 9.24, 18.63], [1.01, 6.8, 18.63], [5.12, 7.97, 20.68], [7.19, 5.53, 20.68], [7.9, 7.97, 20.7], [4.41, 5.53, 20.7], [1.74, 5.52, 20.7], [2.34, 7.96, 20.7], [5.86, 6.7, 22.76], [6.46, 9.15, 22.76], [3.79, 9.13, 22.76], [0.3, 6.69, 22.76], [1.01, 9.13, 22.78], [3.08, 6.69, 22.78], [5.14, 5.42, 24.82], [7.2, 7.87, 24.82], [7.91, 5.43, 24.82], [4.42, 7.87, 24.82], [1.76, 7.84, 24.85], [2.35, 5.4, 24.86], [5.87, 9.03, 26.88], [6.47, 6.59, 26.88], [0.29, 9.02, 26.91], [3.82, 6.58, 26.91], [7.84, 1.84, 11.28]]}, "notes_on_the_results": {"doubts": ["For F as an interstitial, in the perfect crystal: its lowest form also has Si of the clean cell over 0.7 Å from any site, as when the guest pushes an atom aside or takes its place."]}, "run_times": ["search for forms and paths on the learned potential PET-MAD (169 atoms): 5,619 s on 16 vCPUs (AMD EPYC).", "r²SCAN relaxations of forms, paths and saddles in the DFT code, 15 runs (169 atoms): 14 to 121 s each on one H100.", "force constants on the learned potential PET-MAD, from which DFT's optimiser starts, 10 runs (169 atoms): 66 to 270 s each on 8 vCPUs (AMD EPYC, Intel Xeon).", "search for forms and paths on the learned potential PET-MAD, 18 runs (97 to 169 atoms): 3 to 3,023 s each on 8 vCPUs (AMD EPYC, Intel Xeon).", "r²SCAN single point, with a search for lower electronic states, in the DFT code, 17 runs (168 to 169 atoms): 42 to 53 s each on one H100.", "PBEsol stresses of the perfect crystal, for its lattice, in the DFT code (6 atoms): 76 s on 16 vCPUs (AMD EPYC).", "PBEsol single point, with a search for lower electronic states, in the DFT code, 6 runs (168 to 169 atoms): 24 to 28 s each on one H100.", "RPBE stresses of the perfect crystal, for its lattice, in the DFT code (6 atoms): 59 s on 16 vCPUs (AMD EPYC).", "RPBE single point, with a search for lower electronic states, in the DFT code, 6 runs (168 to 169 atoms): 22 to 30 s each on one H100.", "r²SCAN relaxations of forms, paths and saddles in the DFT code, 10 runs (97 atoms): 222 to 778 s each on 8 vCPUs (AMD EPYC, AMD EPYC 9755, Intel Xeon, Intel Xeon 6975P-C).", "r²SCAN single point, with a search for lower electronic states, in the DFT code, 7 runs (96 to 97 atoms): 511 to 1,112 s each on 8 vCPUs (AMD EPYC 9755, Intel Xeon).", "PBEsol single point, with a search for lower electronic states, in the DFT code, 4 runs (96 to 97 atoms): 291 to 343 s each on 8 vCPUs (AMD EPYC, Intel Xeon).", "RPBE single point, with a search for lower electronic states, in the DFT code, 4 runs (96 to 97 atoms): 208 to 303 s each on 8 vCPUs (AMD EPYC, Intel Xeon)."]}